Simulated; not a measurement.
{"formula": "La2NiSn", "space_group": "Pnma", "property": "plasma frequency and Fermi velocity", "method": {"name": "r²SCAN", "program": "The DFT code and BoltzTraP2 26.3.1", "known_error": "In our tests on 28 metals, its plasma frequencies missed the measured ones by 13% in the median and were mostly too high, most of all in the magnets Fe and FeSn, at 1.7 and 2.6 times the measured."}, "notes": ["BoltzTraP2 interpolated the bands from 570 irreducible k-points. The sums over the Fermi surface are at 300 K, without spin–orbit coupling. The plasma frequency is Drude's, unscreened. All electrons are taken to have one mean free path λ, which isn't calculated. Correlations that make electrons heavier are left out."], "structure": {"cell": {"a": 8.435, "b": 4.601, "c": 11.609}, "sites": [["La", "4c", 0.0435, 0.25, 0.1955], ["La", "4c", 0.2846, 0.25, 0.9532], ["Ni", "4c", 0.4311, 0.25, 0.5224], ["Sn", "4c", 0.1684, 0.25, 0.6616]], "relaxed_in": "r²SCAN", "starting_structure": "a guess, made by putting other elements into another crystal's structure, and relaxing or resizing it with learned potentials"}, "values": {"plasma_frequency_eV": 1.31, "rms_fermi_velocity_1e5_m_per_s": 2.07, "resistivity_times_mean_free_path_1e-16_ohm_m2": 64.0, "lowest_plasma_frequency_eV": 1.16, "highest_plasma_frequency_eV": 1.38, "resistivity_times_mean_free_path_along_best_axis_1e-16_ohm_m2": 57.7, "resistivity_times_mean_free_path_along_worst_axis_1e-16_ohm_m2": 79.3}, "ground_state": {"method": "r²SCAN", "program": "dft", "energy_above_hull_meV_per_atom": 0, "magnetic_order": "none"}, "notes_on_the_results": {"notes": ["The plasma frequency is 1.38 eV along a, 1.37 along b and 1.16 along c, with a root mean square of 1.31. On their own k-mesh, these sums have 0.43 states per eV and atom at the Fermi level.", "The resistivity times λ is 57.7 × 10⁻¹⁶ Ω m² along a, 58.9 along b and 79.3 along c, with a harmonic mean of 64.0."]}, "run_times": {"this_property": ["r²SCAN single point with band energies, 7 runs (16 atoms, 120 k-points): from 17 s (bands at 40 k-points) to 77 s (bands at 320 k-points) on 16 vCPUs (AMD EPYC), summing to 5.6 min.", "BoltzTraP2, band interpolation and Boltzmann transport, 4 runs (16 atoms, 10 bands): from 3 s (40 irreducible k-points) to 5 s (570 irreducible k-points) on 4 vCPUs (AMD EPYC), summing to 16 s.", "Together these used 91 vCPU-minutes."]}}